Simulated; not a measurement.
{"formula": "Ba4AgCuO6", "space_group": "Cmcm", "property": "elastic stiffness", "method": {"name": "r²SCAN, from the stresses under strains of about 1% with the atoms relaxed, at 0 K", "program": "dft", "known_error": "In our tests of r²SCAN on semiconductors and insulators without moments, the bulk modulus was typically 6% from the measured one (167 crystals), and the shear modulus 4%, mostly too high (57)."}, "notes": ["The constants are the independent ones, in Voigt's notation, with x along a and y in the plane of a and b.", "The first three moduli are a polycrystal's, as Hill's means of Reuss's and Voigt's bounds, and they give the sound speeds and the Debye temperature. The hydrostatic bulk modulus is a single crystal's, in the limit of zero pressure. The minimum conductivity is Cahill's estimate of what vibrations alone would carry in the same solid fully disordered, at high temperature, and isn't the crystal's.", "An elastically stable crystal can still have unstable vibrations.", "The remaining notes are on the crystal's structure and ground state.", "The gap in r²SCAN is typically 20 to 30% too narrow, by our tests."], "structure": {"cell": {"a": 13.126, "b": 5.708, "c": 11.317}, "sites": [["Ag", "4c", 0, 0.4267, 0.25], ["Ba", "8e", 0.3529, 0, 0], ["Ba", "8g", 0.1434, 0.9415, 0.25], ["Cu", "4a", 0, 0, 0], ["O", "8e", 0.1445, 0, 0], ["O", "8f", 0, 0.2509, 0.6015], ["O", "8g", 0.1599, 0.4194, 0.25]], "relaxed_in": "r²SCAN", "starting_structure": "a guess, made by putting other elements into another crystal's structure, and relaxing or resizing it with learned potentials"}, "values": {"bulk_modulus_GPa": 81.8, "shear_modulus_GPa": 37.3, "young_modulus_GPa": 97.2, "poisson_ratio": 0.3, "elastically_stable": true, "elastic_constants_GPa": {"C11": 174, "C12": 62.0, "C13": 56.3, "C22": 123, "C23": 51.3, "C33": 115, "C44": 40.4, "C55": 33.0, "C66": 34.9}, "density_g_per_cm3": 6.4, "hydrostatic_bulk_modulus_GPa": 80.2, "bulk_modulus_bounds_GPa": [80.2, 83.4], "shear_modulus_bounds_GPa": [36.9, 37.8], "universal_anisotropy_index": 0.16, "bulk_over_shear_modulus": 2.19, "young_moduli_along_x_y_z_GPa": [132, 90.3, 87.1], "linear_compressibilities_along_x_y_z_per_TPa": [2.31, 4.71, 5.46], "longitudinal_sound_speed_km_per_s": 4.53, "transverse_sound_speed_km_per_s": 2.41, "mean_sound_speed_km_per_s": 2.7, "debye_temperature_K": 308, "minimum_lattice_thermal_conductivity_W_per_m_K": 0.77}, "ground_state": {"method": "r²SCAN", "program": "dft", "energy_above_hull_meV_per_atom": 0, "magnetic_order": "none"}, "run_times": {"this_property": ["r²SCAN relaxation in a fixed cell for the elastic constants, 7 runs (24 atoms, 48 k-points): from 13 s (2 steps) to 25 s (4 steps) on 16 vCPUs (AMD EPYC), summing to 2.3 min."]}}